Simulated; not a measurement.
{"formula": "KBa2P5", "space_group": "Cmc2_1", "property": "orbital make-up of the electronic states", "method": {"name": "r²SCAN+rVV10, with Löwdin's projections of the states", "program": "our DFT code", "known_error": "In our tests on 61 crystals, our DFT code and VASP agreed within 0.05 eV on a centre and 1 point on a share nine times in ten, but another choice of orbitals often changes a share by 10 to 60% of itself, and typically moves a centre by 0.1 eV, or by 0.3 for an early metal's d and 0.7 for a metal's p."}, "notes": ["Our DFT code projects the states on free atoms' orbitals, made orthogonal by Löwdin's method, and our own script averages over energy, so counts and shares are approximate.", "A shell's centre is the mean energy of the middle 80% of its filled states, over all its element's atoms, and its marks are the means around their 10% and 90% points. Its count includes its share of the bonds, so a formally empty shell has one too.", "Energies are from the valence-band top, and states are counted down to −17 eV. A shell may have gaps between its marks, so its centre is a mean and needn't be a level. Weight in a distant band can pull a mark far out, and the centre too.", "The shares of the highest filled and the lowest empty state are means over any states that are degenerate with them. Those within 0.3 eV can differ, since a flatter band nearby can outweigh that state.", "The rest of the states lies in shells that aren't named, such as most elements' outer s, or in no orbital, as between the atoms. Most metals' empty p shells aren't projected on, so their neighbours' counts and shares take in part of that weight.", "The empty d shell of Ba is projected on for the shares, and not for the counts.", "The d shell of Ba is wide enough to take in part of the neighbours' states, so its weight in the filled states can be too high.", "These states are calculated without spin–orbit coupling, which would split Ba 5p."], "caution": "The crystal's structure or ground state is in some doubt; see the notes after the results.", "values": {"filled_shells": {"K 3p": {"electrons_per_atom": 6.0, "centre_eV": -15.02, "lower_mark_eV": -15.1, "upper_mark_eV": -14.9}, "Ba 5p": {"electrons_per_atom": 6.0, "centre_eV": -13.6, "lower_mark_eV": -14.3, "upper_mark_eV": -12.3}, "P 3p": {"electrons_per_atom": 4.0, "centre_eV": -3.39, "lower_mark_eV": -8.7, "upper_mark_eV": -0.9}}, "shares_within_0.3_eV_of_the_valence_band_top_percent": {"P 3p": 79, "Ba 5d": 12, "the rest": 9}, "shares_within_0.3_eV_of_the_conduction_band_bottom_percent": {"P 3p": 41, "Ba 5d": 31, "the rest": 28}, "shares_of_the_highest_filled_state_percent": {"P 3p": 88, "Ba 5d": 6, "the rest": 5}, "shares_of_the_lowest_empty_state_percent": {"P 3p": 40, "Ba 5d": 33, "the rest": 26}}, "structure": {"cell": {"a": 7.384, "b": 10.249, "c": 11.395}, "sites": [["K", "4a", 0, 0.2434, 0], ["Ba", "4a", 0, 0.1409, 0.3757], ["Ba", "4a", 0, 0.4077, 0.6677], ["P", "4a", 0, 0.0667, 0.6593], ["P", "8b", 0.1548, 0.4395, 0.3992], ["P", "8b", 0.2448, 0.1576, 0.7356]], "relaxed_in": "r²SCAN+rVV10", "starting_structure": "a guess, made by putting other elements into another crystal's structure, and relaxing or resizing it with learned potentials"}, "ground_state": {"method": "r²SCAN+rVV10", "program": "our DFT code", "energy_above_hull_meV_per_atom": 7, "magnetic_order": "none"}, "notes_on_the_results": {"notes": ["The highest energy at which K 3p holds most of the states is −14.97 eV, and the next band begins 0.10 eV above that. The highest energy at which Ba 5p holds most of the states is −12.87 eV, with no empty range between that and the next filled states.", "The remaining notes are on the crystal's structure and ground state.", "At its size, the gap in r²SCAN+rVV10 is typically 20 to 40% too narrow, by our tests, and can be under half the real one."]}, "run_times": {"this_property": ["Our DFT code, r²SCAN+rVV10 single point with density of states, 2 runs (16 atoms, 75 k-points, 500-point k-mesh for the density of states): 85 to 91 s each on 16 vCPUs (Intel Xeon).", "Of these, the runs added for the analysis of the shells (methods run: r²SCAN+rVV10) used 23 vCPU-minutes.", "Of these, the runs added for the analysis of the band edges (methods run: r²SCAN+rVV10) used 24 vCPU-minutes.", "A calculation may also rest on runs that weren't added for it."]}}